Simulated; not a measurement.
{"formula": "Na3Ca2NbO6", "space_group": "Fddd", "property": "orbital make-up of the electronic states", "method": {"name": "r²SCAN, with Löwdin's projections of the states", "program": "our DFT code", "known_error": "In our tests on 61 crystals, our DFT code and VASP agreed within 0.05 eV on a centre and 1 point on a share nine times in ten, but another choice of orbitals often changes a share by 10 to 60% of itself, and typically moves a centre by 0.1 eV, or by 0.3 for an early metal's d and 0.7 for a metal's p."}, "notes": ["Our DFT code projects the states on free atoms' orbitals, made orthogonal by Löwdin's method, and our own script averages over energy, so counts and shares are approximate.", "A shell's centre is the mean energy of the middle 80% of its filled states, over all its element's atoms, and its marks are the means around their 10% and 90% points. Its count includes its share of the bonds, so a formally empty shell has one too.", "What a shell has below the lowest energy that is counted, as in the 2s bands of N, O and F, is left out, so its count can be short.", "Energies are from the valence-band top, and states are counted down to −12 eV. A shell may have gaps between its marks, so its centre is a mean and needn't be a level. Weight in a distant band can pull a mark far out, and the centre too.", "The shares of the highest filled and the lowest empty state are means over any states that are degenerate with them. Those within 0.3 eV can differ, since a flatter band nearby can outweigh that state.", "The rest of the states lies in shells that aren't named, such as most elements' outer s, or in no orbital, as between the atoms. Most metals' empty p shells aren't projected on, so their neighbours' counts and shares take in part of that weight.", "The empty d shell of Ca is projected on for the shares, and not for the counts.", "The d shell of Ca is wide enough to take in part of the neighbours' states, so its weight in the filled states can be too high.", "The remaining notes are on the crystal's structure and ground state.", "In a wide-gap oxide of Ti, V, Nb, Ta, Mo or W, the gap in r²SCAN is typically 0 to 15% below the measured edge of absorption, by our tests."], "values": {"filled_shells": {"Nb 4d": {"electrons_per_atom": 2.6, "centre_eV": -2.87, "lower_mark_eV": -3.2, "upper_mark_eV": -2.4}, "O 2p": {"electrons_per_atom": 5.2, "centre_eV": -1.33, "lower_mark_eV": -3.0, "upper_mark_eV": -0.3}}, "shares_within_0.3_eV_of_the_valence_band_top_percent": {"O 2p": 96, "Ca 3d": 1, "the rest": 2}, "shares_within_0.3_eV_of_the_conduction_band_bottom_percent": {"Nb 4d": 64, "O 2p": 20, "Ca 3d": 6, "the rest": 10}, "shares_of_the_highest_filled_state_percent": {"O 2p": 98, "the rest": 2}, "shares_of_the_lowest_empty_state_percent": {"Nb 4d": 60, "O 2p": 16, "Ca 3d": 11, "the rest": 13}}, "structure": {"origin_choice": 2, "cell": {"a": 6.573, "b": 9.45, "c": 19.595}, "sites": [["Na", "8a", 0.125, 0.125, 0.125], ["Na", "16g", 0.125, 0.125, 0.2885], ["Ca", "16g", 0.125, 0.125, 0.4557], ["Nb", "8b", 0.125, 0.125, 0.625], ["O", "16f", 0.125, 0.412, 0.125], ["O", "32h", 0.0911, 0.3711, 0.8012]], "relaxed_in": "r²SCAN", "starting_structure": "a guess, made by putting other elements into another crystal's structure, and relaxing or resizing it with learned potentials"}, "ground_state": {"method": "r²SCAN", "program": "our DFT code", "energy_above_hull_meV_per_atom": 0, "magnetic_order": "none"}, "run_times": {"this_property": ["Our DFT code, r²SCAN single point with density of states, 2 runs (24 atoms, 5×5×5 k-mesh, 11×11×11 k-mesh for the density of states): 29 to 31 s each on 16 vCPUs (AMD EPYC).", "Of these, the runs added for the analysis of the shells (methods run: r²SCAN) used 8.3 vCPU-minutes.", "Of these, the runs added for the analysis of the band edges (methods run: r²SCAN) used 7.7 vCPU-minutes.", "A calculation may also rest on runs that weren't added for it."]}}